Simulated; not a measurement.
{"series": "The ideal strength of wurtzite crystals in compression along [2 -1 -1 0]", "what_changes": "the crystal", "about": "These values are gathered from the members' own records, and the series may have further members that aren't given here. A pair of members is compared in the methods that have both. The methods disagree on it if two put it in opposite orders, each by more than any stated margin, and it's otherwise too close to tell if one is within that margin. Signs are counted likewise. A percentage is null where the mean size is within the margin. Agreement between methods doesn't show that they're right.", "quantities": [{"quantity": "the peak stress, in GPa", "methods_and_checks": ["The ideal strength is the first peak of the true stress against the engineering strain, along a path that keeps the cell's periodicity and the symmetry that the load leaves. It is an upper bound for a crystal with no defects, and real ones usually fail far below it. Each functional followed its own path in VASP 6.6.1 (a patched build), but any value of HSE06's is an estimate from a single point. Values of this sort haven't been checked against measurements."], "members": [{"member": "wurtzite AlN", "note": "In r²SCAN the path becomes unstable at about 13.8% strain and 71.7 GPa, which is 27% of its highest stress, by a long elastic wave that runs along about (0, 0, 1) in x, y and z and moves the atoms along (1, 0, 0). Beyond that the crystal would leave this path. It may fail there, or turn into a less symmetric form that carries more, which wasn't followed.", "r2SCAN": 262.6, "PBEsol": 213.5, "RPBE": 213.8, "HSE06": 281.6}, {"member": "wurtzite ZnO", "note": "In r²SCAN the path becomes unstable at about 13.8% strain and 21.7 GPa, which is 20% of its highest stress, by a long elastic wave that runs along about (0, 0, 1) in x, y and z and moves the atoms along (0, 1, 0). Beyond that the crystal would leave this path. It may fail there, or turn into a less symmetric form that carries more, which wasn't followed. In r²SCAN there is no peak. The stress hadn't clearly fallen at a strain of 30.0%, where the path was ended. Its highest was 106.5 GPa. In PBEsol there is no peak. The stress hadn't clearly fallen at a strain of 30.0%, where the path was ended. Its highest was 99.8 GPa. In RPBE there is no peak. The stress hadn't clearly fallen at a strain of 30.0%, where the path was ended. Its highest was 87.8 GPa."}, {"member": "wurtzite GaN", "note": "In r²SCAN the path becomes unstable at about 15.4% strain and 65.8 GPa, which is 41% of its highest stress, by a long elastic wave that runs along about (0, 0, 1) in x, y and z and moves the atoms along (1, 0, 0). Beyond that the crystal would leave this path. It may fail there, or turn into a less symmetric form that carries more, which wasn't followed.", "r2SCAN": 161.5, "PBEsol": 139.3, "RPBE": 128.5, "HSE06": 178.3}], "agreement": {"margin": 0.2, "all methods": {"on_each_member's_sign": {"agree": 2, "disagree": 0}, "on_each_pair's_order": {"agree": 1, "disagree": 0}}, "PBEsol against r2SCAN": {"on_each_member's_sign": {"agree": 2, "disagree": 0}, "on_each_pair's_order": {"agree": 1, "disagree": 0}, "mean_difference": -35.7, "mean_absolute_difference_as_percent_of_the_mean_size": 16.8, "mean_absolute_difference_in_changes_between_members_as_percent_of_their_mean_size": 26.6}, "RPBE against r2SCAN": {"on_each_member's_sign": {"agree": 2, "disagree": 0}, "on_each_pair's_order": {"agree": 1, "disagree": 0}, "mean_difference": -40.9, "mean_absolute_difference_as_percent_of_the_mean_size": 19.3, "mean_absolute_difference_in_changes_between_members_as_percent_of_their_mean_size": 15.6}, "HSE06 against r2SCAN": {"on_each_member's_sign": {"agree": 2, "disagree": 0}, "on_each_pair's_order": {"agree": 1, "disagree": 0}, "mean_difference": 17.9, "mean_absolute_difference_as_percent_of_the_mean_size": 8.4, "mean_absolute_difference_in_changes_between_members_as_percent_of_their_mean_size": 2.2}}}, {"quantity": "the strain at the peak, in per cent", "methods_and_checks": ["The ideal strength is the first peak of the true stress against the engineering strain, along a path that keeps the cell's periodicity and the symmetry that the load leaves. It is an upper bound for a crystal with no defects, and real ones usually fail far below it. Each functional followed its own path in VASP 6.6.1 (a patched build), but any value of HSE06's is an estimate from a single point. Values of this sort haven't been checked against measurements."], "members": [{"member": "wurtzite AlN", "note": "In r²SCAN the path becomes unstable at about 13.8% strain and 71.7 GPa, which is 27% of its highest stress, by a long elastic wave that runs along about (0, 0, 1) in x, y and z and moves the atoms along (1, 0, 0). Beyond that the crystal would leave this path. It may fail there, or turn into a less symmetric form that carries more, which wasn't followed.", "r2SCAN": 29.0, "PBEsol": 27.6, "RPBE": 28.0}, {"member": "wurtzite ZnO", "note": "In r²SCAN the path becomes unstable at about 13.8% strain and 21.7 GPa, which is 20% of its highest stress, by a long elastic wave that runs along about (0, 0, 1) in x, y and z and moves the atoms along (0, 1, 0). Beyond that the crystal would leave this path. It may fail there, or turn into a less symmetric form that carries more, which wasn't followed. In r²SCAN there is no peak. The stress hadn't clearly fallen at a strain of 30.0%, where the path was ended. Its highest was 106.5 GPa. In PBEsol there is no peak. The stress hadn't clearly fallen at a strain of 30.0%, where the path was ended. Its highest was 99.8 GPa. In RPBE there is no peak. The stress hadn't clearly fallen at a strain of 30.0%, where the path was ended. Its highest was 87.8 GPa."}, {"member": "wurtzite GaN", "note": "In r²SCAN the path becomes unstable at about 15.4% strain and 65.8 GPa, which is 41% of its highest stress, by a long elastic wave that runs along about (0, 0, 1) in x, y and z and moves the atoms along (1, 0, 0). Beyond that the crystal would leave this path. It may fail there, or turn into a less symmetric form that carries more, which wasn't followed.", "r2SCAN": 27.4, "PBEsol": 26.0, "RPBE": 26.0}], "agreement": {"margin": 2.0, "all methods": {"on_each_member's_sign": {"agree": 2, "disagree": 0}, "on_each_pair's_order": {"agree": 0, "disagree": 0, "too_close_to_tell": 1}}, "PBEsol against r2SCAN": {"on_each_member's_sign": {"agree": 2, "disagree": 0}, "on_each_pair's_order": {"agree": 0, "disagree": 0, "too_close_to_tell": 1}, "mean_difference": -1.4, "mean_absolute_difference_as_percent_of_the_mean_size": 5.0, "mean_absolute_difference_in_changes_between_members_as_percent_of_their_mean_size": null}, "RPBE against r2SCAN": {"on_each_member's_sign": {"agree": 2, "disagree": 0}, "on_each_pair's_order": {"agree": 0, "disagree": 0, "too_close_to_tell": 1}, "mean_difference": -1.2, "mean_absolute_difference_as_percent_of_the_mean_size": 4.3, "mean_absolute_difference_in_changes_between_members_as_percent_of_their_mean_size": null}}}]}